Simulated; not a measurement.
{"series": "Pairs of Ga on a site of Si with a defect between the sites in 4H-SiC, at the charge -1", "what_changes": "the partner", "about": "These values are gathered from the members' own records, and the series may have further members that aren't given here. A pair of members is compared in the methods that have both. The methods disagree on it if two put it in opposite orders, each by more than any stated margin, and it's otherwise too close to tell if one is within that margin. Signs are counted likewise. A percentage is null where the mean size is within the margin. Agreement between methods doesn't show that they're right.", "quantities": [{"quantity": "the relaxation volume with the Fermi level tied to the valence band's edge, in Å³", "methods_and_checks": ["Plane-wave PAW DFT, from supercells' stresses, with each method on its own lattice. Against measurements, and as a share of their mean size, HSE06 missed the volumes of 12 dopants in Si, Ge, GaAs and diamond by 20% on average, the pressure shifts of 16 levels in Si, Ge, GaAs and InP by 19%, and the traceless dipoles of 6 defects in Si and diamond by 26%, with every clear sign right. Most of those levels' shifts are largely the band's own. No other host was checked, and so no oxide or nitride."], "members": [{"member": "an interstitial C", "HSE06": 15.0, "DD-r²SCAN": 15.1, "r²SCAN": 15.2}, {"member": "an interstitial O", "HSE06": 14.9, "DD-r²SCAN": 14.9, "r²SCAN": 15.1}], "agreement": {"margin": 0.7, "all methods": {"on_each_member's_sign": {"agree": 2, "disagree": 0}, "on_each_pair's_order": {"agree": 0, "disagree": 0, "too_close_to_tell": 1}}, "DD-r²SCAN against HSE06": {"on_each_member's_sign": {"agree": 2, "disagree": 0}, "on_each_pair's_order": {"agree": 0, "disagree": 0, "too_close_to_tell": 1}, "mean_difference": 0.05, "mean_absolute_difference_as_percent_of_the_mean_size": 0.3, "mean_absolute_difference_in_changes_between_members_as_percent_of_their_mean_size": null}, "r²SCAN against HSE06": {"on_each_member's_sign": {"agree": 2, "disagree": 0}, "on_each_pair's_order": {"agree": 0, "disagree": 0, "too_close_to_tell": 1}, "mean_difference": 0.2, "mean_absolute_difference_as_percent_of_the_mean_size": 1.3, "mean_absolute_difference_in_changes_between_members_as_percent_of_their_mean_size": null}}}]}